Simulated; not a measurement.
{"material": "P-3m1 ZrSe₂(0001) on R-3c AlF₃(10-11)", "family": "junctions of semiconductors and insulators", "design": {"substrate": "AlF3", "film": "ZrSe2", "fit": 1}, "method": "One abrupt interface between two stoichiometric slabs in vacuum, at 0 K, with the film strained to the substrate. Indices are on the axes of each space group's standard setting. Each crystal was relaxed beforehand in r²SCAN+rVV10 in VASP. The learned potential PET-MAD ranked its faces and endings, and with D3 chose the arrangement, and but for magnetic metals and some other magnets set the film's thinning and inner displacements and each slab's far face, which DFT holds as they are. r²SCAN+rVV10 in our DFT code (PAW, 480 eV, dipole correction) relaxed up to 6 Å on each side of the interface, and the same atoms of each slab alone, for up to three pairs of endings. The values are those of the pair with the highest work of separation less the cost of its two cuts, which is the potential's less what the bare slabs gain in DFT. Band edges are those of the unstrained bulk crystals in HSE06, plus any spin–orbit shift from r²SCAN in VASP, lined up by the atoms' potentials in each slab's middle, and followed to the interface along any field there.", "check_against_measurements": {"summary": "The valence offsets were compared with published measurements on 103 pairs, whatever face was measured, and the conduction offsets on 40, many of them derived from measured gaps. They were 0.91 and 0.93 eV off (root mean square). Half of the valence offsets were within 0.38 eV, but 19 missed by over 1 eV, and the worst by 3.9 eV. Sorted afterwards, those with a face that is said to be made neutral by a partly filled plane, or with a warning of a field, did no better than predicting no change, and those with a gap of over 6 eV were about 1.2 eV off. The work and the dipole are unchecked. About a fifth of the library was added after this comparison: most of its magnets, ordered alloys and semimetals, every crystal of over 24 atoms, and those with Pr, Nd or a noble gas.", "properties": {"valence offset": {"bar": "missed, with a mean error in a change of 0.92 eV, against a bar of 0.35 and 1.76 for predicting no change", "least_change_taken_as_resolved": "0.95 eV"}, "conduction offset": {"bar": "missed, with a mean error in a change of 0.70 eV, against a bar of 0.35 and 1.42 for predicting no change", "least_change_taken_as_resolved": "0.95 eV"}}}, "known_limit": "Our DFT code often warns that a k-mesh, which is shifted off Γ, lacks the crystal's symmetry. For 107 bulk crystals with that warning, the HSE06 gaps were within 0.1 eV of VASP's. Its effect on the slabs is untested.", "warnings": ["Nothing tests how far the two crystals would react in time, or whether this interface could be grown. Other faces, endings or oxygen contents can give very different values."], "caution": "Some of these results are doubtful; see the notes after them.", "substrate": {"formula": "AlF3", "space_group": "R-3c", "lattice_lengths_A": [4.795, 4.795, 12.48], "face": "(10-11)", "cells_in_the_ending": 2, "outer_planes_before_relaxing": "F, F₂ at 0.4 Å, Al₂ at 1.0 Å, F₂ at 1.6 Å", "on_the_relaxed_bare_face": "each element's outermost atom lies at a depth of 0.0 Å for F and 1.5 Å for Al", "hse06_gap_eV": 10.75, "r2scan_rvv10_gap_without_spin_orbit_coupling_eV": 9.22, "spin_orbit_coupling_included": false, "bare_ionisation_energy_eV": 14.05, "bare_electron_affinity_eV": 3.3}, "film": {"formula": "ZrSe2", "space_group": "P-3m1", "lattice_lengths_A": [3.796, 3.796, 6.192], "face": "(0001)", "cells_in_the_ending": 1, "outer_planes_before_relaxing": "Se, Zr at 1.6 Å", "on_the_relaxed_bare_face": "each element's outermost atom lies at a depth of 0.0 Å for Se and 1.6 Å for Zr", "note": "The lattice lengths are the unstrained crystal's, and the bare levels the strained film's.", "hse06_gap_eV": 0.85, "r2scan_rvv10_gap_without_spin_orbit_coupling_eV": 0.6, "spin_orbit_coupling_included": true, "bare_ionisation_energy_eV": 5.87, "bare_electron_affinity_eV": 5.02}, "fit": "7 cells of ZrSe₂(0001) on 4 of AlF₃(10-11), with [1-540] along [1-210], in 84.1 Å² and 244 atoms; the film is strained by +0.8% and −4.5% in the plane and +2.8% along its normal", "values": {"valence_offset_eV": 7.95, "conduction_offset_eV": -1.95, "work_of_separation_J_per_m2": 0.14, "shortest_distance_across_A": 3.11, "interface_dipole_eV": -0.23, "alignment": "straddling (type I), with the lower conduction edge in ZrSe₂ and the higher valence edge in ZrSe₂"}, "standard_errors": {}, "definitions": {"valence_offset_eV": "The film's valence edge less the substrate's.", "conduction_offset_eV": "The film's conduction edge less the substrate's.", "work_of_separation_J_per_m2": "The energy to part the interface into two relaxed slabs, with the film still strained.", "shortest_distance_across_A": "The shortest distance between an atom of the substrate and one of the film.", "interface_dipole_eV": "How far joining raises the film's levels against the substrate's, from where a common vacuum level puts them."}, "search": ["the learned potential PET-MAD, with D3's dispersion, relaxed 32 placings, and has a work of separation of 0.18 J/m² for this one", "AlF₃(10-11) is made neutral by a partly filled outer plane, and ends, before relaxing and in 2 cells of its face, in F, F₂ at 0.4 Å, Al₂ at 1.0 Å, F₂ at 1.6 Å", "ZrSe₂ ends, before relaxing and in one cell of its face, in Se, Zr at 1.6 Å"], "other_endings": [], "bonding": "shortest distance across 3.11 Å (Se–F, the film's atom first); contacts within 1.17 times their covalent radii and 0.7 Å of both atoms' shortest: none", "structure": {"cell_A": [[-9.59, 0.0, 0.0], [4.795, -8.768, 0.0], [0.0, 0.0, 60.48]], "symbols": "F F F Al Al F F F F F F Al Al F F F F F F Al Al F F F F F F Al Al F F F F F F Al Al F F F F F F Al Al F F F F F F Al Al F F F F F F Al Al F F F F F F Al Al F F F F F F Al Al F F F F F F Al Al F F F F F F Al Al F F F F F F Al Al F F F F F F Al Al F F F F F F Al Al F F F F F F Al Al F F F F F F Al Al F F F F F F Al Al F F F F F F Al Al F F F F F F Al Al F F F Se Zr Se Se Zr Se Se Zr Se Se Zr Se Se Zr Se Se Zr Se Se Zr Se Se Zr Se Se Zr Se Se Zr Se Se Zr Se Se Zr Se Se Zr Se Se Zr Se Se Zr Se Se Zr Se Se Zr Se Se Zr Se Se Zr Se Se Zr Se Se Zr Se Se Zr Se Se Zr Se Se Zr Se Se Zr Se Se Zr Se Se Zr Se Se Zr Se", "substrate_atoms": 160, "positions_from_the_learned_potential_A": [[4.54, -8.57, 7.71], [0.14, -3.13, 8.99], [-2.34, -3.41, 7.8], [4.35, -7.99, 9.23], [-1.7, -3.61, 9.28], [-5.97, -4.31, 9.81], [-0.98, -5.08, 9.84], [-4.67, -6.45, 9.81], [-1.74, -2.35, 10.44], [1.38, -4.39, 10.71], [-3.34, -4.29, 10.25], [0.01, -5.33, 11.35], [-4.83, -5.07, 10.98], [-1.38, -6.22, 11.86], [-8.62, -1.73, 11.76], [-5.25, -3.81, 12.17], [-0.52, -3.84, 12.2], [-3.79, -5.88, 12.32], [-1.45, -1.5, 12.71], [-2.43, -6.78, 13.17], [0.03, -2.39, 13.17], [-3.35, -3.3, 13.77], [1.44, -3.3, 13.77], [-1.91, -5.36, 14.16], [0.48, -0.97, 14.16], [-3.35, -7.42, 14.56], [-0.96, -3.03, 14.56], [-4.8, -8.32, 15.15], [-2.4, -3.93, 15.15], [0.96, -4.83, 15.74], [-3.84, -4.83, 15.74], [-2.88, -2.51, 16.13], [-5.28, -6.89, 16.13], [-1.44, -4.57, 16.53], [-6.24, -4.57, 16.53], [-0.0, -5.47, 17.12], [-4.8, -5.47, 17.12], [-0.96, -1.99, 17.71], [-3.35, -6.37, 17.71], [0.48, -4.05, 18.1], [-4.31, -4.05, 18.1], [-0.96, -6.11, 18.5], [-5.75, -6.11, 18.5], [-2.4, -7.01, 19.09], [-0.0, -2.62, 19.09], [-3.84, -7.91, 19.68], [-1.44, -3.52, 19.68], [-0.48, -1.2, 20.07], [-2.88, -5.58, 20.07], [0.96, -3.26, 20.47], [-3.84, -3.26, 20.47], [-4.8, -8.54, 21.06], [-2.4, -4.16, 21.06], [-5.75, -5.06, 21.65], [-0.96, -5.06, 21.65], [-4.31, -7.12, 22.04], [-1.91, -2.74, 22.04], [1.43, -4.78, 22.46], [-3.34, -4.8, 22.46], [-0.01, -5.7, 23.03], [-4.79, -5.7, 23.0], [-1.44, -6.6, 23.72], [0.94, -2.21, 23.56], [-5.31, -4.27, 23.96], [-0.53, -4.28, 24.04], [-3.84, -6.31, 24.44], [-1.44, -1.96, 24.43], [-2.48, -7.31, 25.03], [0.04, -2.83, 24.96], [-3.28, -3.78, 25.43], [1.46, -3.77, 25.47], [-1.94, -5.94, 26.17], [0.55, -1.47, 25.99], [-3.4, -7.98, 26.37], [-0.84, -3.53, 26.44], [-7.25, -4.24, 26.94], [-2.3, -4.35, 26.72], [-1.6, -1.04, 27.26], [-3.1, -4.25, 28.13], [-4.72, -8.19, 28.43], [2.14, -4.18, 7.71], [2.53, -7.51, 8.99], [0.05, -7.8, 7.8], [1.95, -3.61, 9.23], [0.7, -8.0, 9.28], [-3.57, -8.7, 9.81], [-3.38, -0.69, 9.84], [-7.07, -2.06, 9.81], [0.66, -6.74, 10.44], [-1.02, -0.01, 10.71], [-0.94, -8.67, 10.25], [-2.39, -0.95, 11.35], [-7.22, -0.69, 10.98], [-3.78, -1.84, 11.86], [-6.23, -6.11, 11.76], [-2.86, -8.2, 12.17], [1.88, -8.23, 12.2], [-6.19, -1.5, 12.32], [0.95, -5.88, 12.71], [-4.83, -2.39, 13.17], [2.43, -6.78, 13.17], [-0.96, -7.68, 13.77], [3.84, -7.68, 13.77], [-4.31, -0.97, 14.16], [2.88, -5.36, 14.16], [-5.75, -3.03, 14.56], [1.44, -7.42, 14.56], [-7.19, -3.93, 15.15], [-0.0, -8.32, 15.15], [-1.44, -0.45, 15.74], [-6.24, -0.45, 15.74], [-0.48, -6.89, 16.13], [-7.68, -2.51, 16.13], [-3.84, -0.19, 16.53], [-8.63, -0.19, 16.53], [-2.4, -1.09, 17.12], [-7.19, -1.09, 17.12], [1.44, -6.37, 17.71], [-5.75, -1.99, 17.71], [2.88, -8.43, 18.1], [-1.91, -8.43, 18.1], [-3.35, -1.72, 18.5], [-8.15, -1.72, 18.5], [-4.8, -2.62, 19.09], [2.4, -7.01, 19.09], [-6.24, -3.52, 19.68], [0.96, -7.91, 19.68], [1.91, -5.58, 20.07], [-5.28, -1.2, 20.07], [3.35, -7.64, 20.47], [-1.44, -7.64, 20.47], [-7.19, -4.16, 21.06], [-0.0, -8.54, 21.06], [-8.15, -0.68, 21.65], [-3.35, -0.68, 21.65], [-6.71, -2.74, 22.04], [0.48, -7.12, 22.04], [-0.95, -0.4, 22.47], [-5.74, -0.41, 22.47], [-2.39, -1.29, 23.03], [-7.19, -1.32, 23.0], [-3.86, -2.17, 23.63], [3.34, -6.58, 23.58], [-2.9, -8.68, 23.99], [1.92, -8.65, 24.09], [-6.25, -1.94, 24.45], [0.95, -6.32, 24.43], [-4.83, -2.9, 24.96], [2.44, -7.15, 25.0], [-0.98, -8.2, 25.64], [3.87, -8.02, 25.6], [-4.26, -1.56, 26.08], [2.92, -5.75, 26.0], [-5.6, -3.65, 26.37], [1.48, -7.78, 26.45], [-0.18, -0.14, 26.95], [-4.63, -0.04, 26.78], [1.32, -5.25, 27.83], [-5.21, -0.08, 28.3], [-7.36, -2.82, 27.84], [-0.18, -3.26, 52.77], [-2.27, -2.83, 51.17], [-0.91, -1.14, 49.58], [-0.27, -3.22, 46.57], [-2.34, -2.79, 44.97], [-0.99, -1.11, 43.37], [-0.27, -3.22, 40.21], [-2.34, -2.79, 38.6], [-0.99, -1.11, 37.0], [-0.37, -3.17, 34.0], [-2.44, -2.76, 32.4], [-1.1, -1.07, 30.81], [2.56, -5.76, 52.77], [0.48, -5.33, 51.17], [1.83, -3.64, 49.58], [2.47, -5.72, 46.57], [0.4, -5.29, 44.97], [1.75, -3.62, 43.37], [2.47, -5.72, 40.21], [0.4, -5.29, 38.6], [1.75, -3.62, 37.0], [2.39, -5.69, 34.0], [0.31, -5.26, 32.42], [1.64, -3.57, 30.82], [-6.35, -2.0, 52.77], [-8.43, -1.58, 51.17], [-2.28, -8.65, 49.58], [-6.43, -1.97, 46.57], [-8.51, -1.54, 44.97], [-2.36, -8.63, 43.37], [-6.43, -1.97, 40.21], [-8.51, -1.54, 38.6], [-2.36, -8.63, 37.0], [-6.52, -1.92, 33.99], [-8.6, -1.5, 32.39], [-2.47, -8.58, 30.8], [-4.29, -8.27, 52.77], [3.22, -7.84, 51.17], [-5.02, -6.15, 49.58], [-4.38, -8.23, 46.57], [3.14, -7.8, 44.97], [-5.1, -6.12, 43.37], [-4.38, -8.23, 40.21], [3.14, -7.8, 38.6], [-5.1, -6.12, 37.0], [-4.48, -8.18, 33.98], [3.04, -7.77, 32.37], [-5.2, -6.07, 30.78], [-3.61, -4.51, 52.77], [-5.69, -4.08, 51.17], [-4.34, -2.39, 49.58], [-3.69, -4.47, 46.57], [-5.77, -4.04, 44.97], [-4.41, -2.36, 43.37], [-3.69, -4.47, 40.21], [-5.77, -4.04, 38.6], [-4.41, -2.36, 37.0], [-3.79, -4.43, 33.99], [-5.86, -4.01, 32.39], [-4.52, -2.31, 30.8], [-2.92, -0.75, 52.77], [-5.01, -0.32, 51.17], [1.14, -7.4, 49.58], [-3.01, -0.71, 46.57], [-5.08, -0.28, 44.97], [1.07, -7.37, 43.37], [-3.01, -0.71, 40.21], [-5.08, -0.28, 38.6], [1.07, -7.37, 37.0], [-3.11, -0.66, 33.99], [-5.18, -0.25, 32.38], [0.96, -7.31, 30.8], [-0.87, -7.01, 52.77], [-2.95, -6.59, 51.17], [-1.6, -4.9, 49.58], [-0.95, -6.98, 46.57], [-3.03, -6.55, 44.97], [-1.67, -4.87, 43.37], [-0.95, -6.98, 40.21], [-3.03, -6.55, 38.6], [-1.67, -4.87, 37.0], [-1.06, -6.94, 33.99], [-3.13, -6.52, 32.37], [-1.76, -4.82, 30.82]], "relaxed_positions_A": [[4.54, -8.57, 7.71], [0.14, -3.13, 8.99], [-2.34, -3.41, 7.8], [4.35, -7.99, 9.23], [-1.7, -3.61, 9.28], [-5.97, -4.31, 9.81], [-0.98, -5.08, 9.84], [-4.67, -6.45, 9.81], [-1.74, -2.35, 10.44], [1.38, -4.39, 10.71], [-3.34, -4.29, 10.25], [0.01, -5.33, 11.35], [-4.83, -5.07, 10.98], [-1.38, -6.22, 11.86], [-8.62, -1.73, 11.76], [-5.25, -3.81, 12.17], [-0.52, -3.84, 12.2], [-3.79, -5.88, 12.32], [-1.45, -1.5, 12.71], [-2.43, -6.78, 13.17], [0.03, -2.39, 13.17], [-3.35, -3.3, 13.77], [1.44, -3.3, 13.77], [-1.91, -5.36, 14.16], [0.48, -0.97, 14.16], [-3.35, -7.42, 14.56], [-0.96, -3.03, 14.56], [-4.8, -8.32, 15.15], [-2.4, -3.93, 15.15], [0.96, -4.83, 15.74], [-3.84, -4.83, 15.74], [-2.88, -2.51, 16.13], [-5.28, -6.89, 16.13], [-1.44, -4.57, 16.53], [-6.24, -4.57, 16.53], [0.0, -5.47, 17.12], [-4.8, -5.47, 17.12], [-0.96, -1.99, 17.71], [-3.35, -6.37, 17.71], [0.48, -4.05, 18.1], [-4.31, -4.05, 18.1], [-0.96, -6.11, 18.5], [-5.75, -6.11, 18.5], [-2.4, -7.01, 19.09], [0.0, -2.62, 19.09], [-3.84, -7.91, 19.68], [-1.44, -3.52, 19.68], [-0.48, -1.2, 20.07], [-2.88, -5.58, 20.07], [0.96, -3.26, 20.47], [-3.84, -3.26, 20.47], [-4.8, -8.54, 21.06], [-2.4, -4.16, 21.06], [-5.75, -5.06, 21.65], [-0.96, -5.06, 21.65], [-4.31, -7.12, 22.04], [-1.91, -2.74, 22.04], [1.43, -4.79, 22.44], [-3.34, -4.8, 22.45], [-0.01, -5.7, 23.05], [-4.79, -5.7, 23.02], [-1.43, -6.6, 23.73], [0.93, -2.19, 23.55], [-5.28, -4.26, 23.96], [-0.53, -4.26, 24.02], [-3.84, -6.31, 24.43], [-1.43, -1.96, 24.42], [-2.47, -7.29, 25.07], [0.04, -2.83, 24.96], [-3.28, -3.75, 25.47], [1.49, -3.76, 25.38], [-1.99, -5.91, 26.19], [0.57, -1.48, 25.98], [-3.41, -7.99, 26.36], [-0.83, -3.55, 26.41], [-7.32, -4.28, 26.91], [-2.3, -4.32, 26.78], [-1.63, -1.1, 27.14], [-3.13, -4.16, 28.16], [-4.88, -8.1, 28.34], [2.14, -4.18, 7.71], [2.53, -7.51, 8.99], [0.05, -7.8, 7.8], [1.95, -3.61, 9.23], [0.7, -8.0, 9.28], [-3.57, -8.7, 9.81], [-3.38, -0.69, 9.84], [-7.07, -2.06, 9.81], [0.66, -6.74, 10.44], [-1.02, -0.01, 10.71], [-0.94, -8.67, 10.25], [-2.39, -0.95, 11.35], [-7.22, -0.69, 10.98], [-3.78, -1.84, 11.86], [-6.23, -6.11, 11.76], [-2.86, -8.2, 12.17], [1.88, -8.23, 12.2], [-6.19, -1.5, 12.32], [0.95, -5.88, 12.71], [-4.83, -2.39, 13.17], [2.43, -6.78, 13.17], [-0.96, -7.68, 13.77], [3.84, -7.68, 13.77], [-4.31, -0.97, 14.16], [2.88, -5.36, 14.16], [-5.75, -3.03, 14.56], [1.44, -7.42, 14.56], [-7.19, -3.93, 15.15], [0.0, -8.32, 15.15], [-1.44, -0.45, 15.74], [-6.24, -0.45, 15.74], [-0.48, -6.89, 16.13], [-7.68, -2.51, 16.13], [-3.84, -0.19, 16.53], [-8.63, -0.19, 16.53], [-2.4, -1.09, 17.12], [-7.19, -1.09, 17.12], [1.44, -6.37, 17.71], [-5.75, -1.99, 17.71], [2.88, -8.43, 18.1], [-1.91, -8.43, 18.1], [-3.35, -1.72, 18.5], [-8.15, -1.72, 18.5], [-4.8, -2.62, 19.09], [2.4, -7.01, 19.09], [-6.24, -3.52, 19.68], [0.96, -7.91, 19.68], [1.91, -5.58, 20.07], [-5.28, -1.2, 20.07], [3.35, -7.64, 20.47], [-1.44, -7.64, 20.47], [-7.19, -4.16, 21.06], [0.0, -8.54, 21.06], [-8.15, -0.68, 21.65], [-3.35, -0.68, 21.65], [-6.71, -2.74, 22.04], [0.48, -7.12, 22.04], [-0.96, -0.4, 22.45], [-5.74, -0.42, 22.45], [-2.4, -1.3, 23.05], [-7.19, -1.31, 23.02], [-3.85, -2.18, 23.65], [3.34, -6.57, 23.58], [-2.87, -8.66, 23.99], [1.92, -8.63, 24.05], [-6.24, -1.94, 24.44], [0.96, -6.32, 24.43], [-4.83, -2.89, 25.0], [2.44, -7.15, 25.01], [-0.97, -8.16, 25.68], [3.88, -8.04, 25.53], [-4.31, -1.52, 26.08], [2.95, -5.77, 26.0], [-5.66, -3.63, 26.36], [1.5, -7.81, 26.43], [-0.22, -0.16, 26.92], [-4.63, -0.01, 26.84], [1.11, -5.3, 27.58], [-5.22, -0.06, 28.34], [-7.48, -2.88, 27.81], [-0.16, -3.29, 52.82], [-2.25, -2.86, 51.23], [-0.9, -1.17, 49.64], [-0.25, -3.25, 46.63], [-2.32, -2.82, 45.02], [-0.97, -1.14, 43.42], [-0.25, -3.25, 40.26], [-2.32, -2.82, 38.66], [-0.97, -1.14, 37.06], [-0.33, -3.2, 34.03], [-2.41, -2.78, 32.43], [-1.07, -1.1, 30.82], [2.58, -5.79, 52.82], [0.49, -5.37, 51.23], [1.84, -3.67, 49.64], [2.49, -5.75, 46.63], [0.42, -5.33, 45.02], [1.77, -3.65, 43.42], [2.49, -5.75, 40.26], [0.42, -5.33, 38.66], [1.77, -3.65, 37.06], [2.43, -5.72, 34.03], [0.34, -5.28, 32.46], [1.67, -3.6, 30.85], [-6.33, -2.03, 52.82], [-8.41, -1.61, 51.23], [-2.27, -8.68, 49.64], [-6.42, -2.0, 46.63], [-8.49, -1.57, 45.02], [-2.34, -8.66, 43.42], [-6.42, -2.0, 40.26], [-8.49, -1.57, 38.66], [-2.34, -8.66, 37.06], [-6.49, -1.95, 34.02], [-8.57, -1.52, 32.42], [-2.44, -8.6, 30.82], [-4.28, -8.3, 52.82], [3.23, -7.87, 51.23], [-5.01, -6.18, 49.64], [-4.36, -8.26, 46.63], [3.16, -7.83, 45.02], [-5.08, -6.15, 43.42], [-4.36, -8.26, 40.26], [3.16, -7.83, 38.66], [-5.08, -6.15, 37.06], [-4.44, -8.22, 34.01], [3.08, -7.79, 32.41], [-5.17, -6.09, 30.82], [-3.59, -4.54, 52.82], [-5.67, -4.11, 51.23], [-4.32, -2.42, 49.64], [-3.68, -4.5, 46.63], [-5.75, -4.07, 45.02], [-4.4, -2.39, 43.42], [-3.68, -4.5, 40.26], [-5.75, -4.07, 38.66], [-4.4, -2.39, 37.06], [-3.75, -4.46, 34.02], [-5.83, -4.02, 32.43], [-4.49, -2.35, 30.82], [-2.9, -0.78, 52.82], [-4.99, -0.35, 51.23], [1.16, -7.43, 49.64], [-2.99, -0.74, 46.63], [-5.06, -0.31, 45.02], [1.08, -7.4, 43.42], [-2.99, -0.74, 40.26], [-5.06, -0.31, 38.66], [1.08, -7.4, 37.06], [-3.07, -0.7, 34.01], [-5.15, -0.27, 32.41], [1.0, -7.33, 30.83], [-0.85, -7.04, 52.82], [-2.93, -6.62, 51.23], [-1.58, -4.93, 49.64], [-0.94, -7.01, 46.63], [-3.01, -6.58, 45.02], [-1.66, -4.9, 43.42], [-0.94, -7.01, 40.26], [-3.01, -6.58, 38.66], [-1.66, -4.9, 37.06], [-1.02, -6.98, 34.02], [-3.09, -6.54, 32.42], [-1.72, -4.85, 30.84]], "largest_force_eV_per_A": 0.072}, "notes_on_the_results": {"warnings": ["AlF₃'s bare levels, and so the dipole, are those of its partly filled plane, and may be far from a real surface's. So may the line-up, where the crystals hardly bond.", "The joined cell has rearranged, moving an atom of F in AlF₃ by 1.5 Å, and another search could end elsewhere.", "Alone, the slab of AlF₃ has rearranged, moving an atom of F by 1.7 Å, much as in the joined cell. Its bare levels are that slab's, and the work is measured against it."]}, "run_times": ["structure search with the learned potential PET-MAD and D3 (244 atoms): 858 s on 16 vCPUs (AMD EPYC).", "r²SCAN+rVV10 potentials and edges of a bulk crystal in our DFT code, 2 runs (3 to 8 atoms): 6 to 9 s each on 16 vCPUs (AMD EPYC).", "HSE06 band edges of a bulk crystal in our DFT code, 2 runs (3 to 8 atoms): 7 to 10 s each on 16 vCPUs (AMD EPYC, Intel Xeon).", "r²SCAN+rVV10 relaxation of a slab in our DFT code, 3 runs (84 to 244 atoms): 51 to 889 s each on 16 vCPUs (AMD EPYC, Intel Xeon).", "r²SCAN+rVV10 single point of a slab in our DFT code (244 atoms): 438 s on 60 vCPUs (Intel Xeon).", "r²SCAN+rVV10 single point of a slab in our DFT code, 2 runs (84 to 160 atoms): 106 to 107 s each on 16 vCPUs (AMD EPYC)."]}